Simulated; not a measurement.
{"formula": "Fr2SeBr4", "space_group": "I4/mmm", "property": "orbital make-up of the electronic states", "method": {"name": "r²SCAN+rVV10, with Löwdin's projections of the states", "program": "our DFT code", "known_error": "In our tests on 61 crystals, our DFT code and VASP agreed within 0.05 eV on a centre and 1 point on a share nine times in ten, but another choice of orbitals often changes a share by 10 to 60% of itself, and typically moves a centre by 0.1 eV, or by 0.3 for an early metal's d and 0.7 for a metal's p."}, "notes": ["Our DFT code projects the states on free atoms' orbitals, made orthogonal by Löwdin's method, and our own script averages over energy, so counts and shares are approximate.", "A shell's centre is the mean energy of the middle 80% of its filled states, over all its element's atoms, and its marks are the means around their 10% and 90% points. Its count includes its share of the bonds, so a formally empty shell has one too.", "Energies are from the valence-band top, and states are counted down to −17 eV. A shell may have gaps between its marks, so its centre is a mean and needn't be a level. Weight in a distant band can pull a mark far out, and the centre too.", "The shares of the highest filled and the lowest empty state are means over any states that are degenerate with them. Those within 0.3 eV can differ, since a flatter band nearby can outweigh that state.", "The rest of the states lies in shells that aren't named, such as most elements' outer s, or in no orbital, as between the atoms. Most metals' empty p shells aren't projected on, so their neighbours' counts and shares take in part of that weight.", "These states are calculated without spin–orbit coupling, which would split Br 4p and Se 4p.", "The remaining notes are on the crystal's structure and ground state.", "Nearly all the compounds of Fr from which the hull is built are copies of like elements' compounds, so a missing competing phase is likelier than usual.", "The gap of a halide in r²SCAN+rVV10 is typically 25 to 35% too narrow, by our tests."], "structure": {"cell": {"a": 7.776, "c": 10.009}, "sites": [["Fr", "4d", 0, 0.5, 0.25], ["Se", "2a", 0, 0, 0], ["Br", "8h", 0.2384, 0.2384, 0]], "relaxed_in": "r²SCAN+rVV10", "starting_structure": "a guess, made by putting other elements into another crystal's structure, with its cell estimated from like compounds, by learned potentials and a fit to DFT's volumes"}, "values": {"filled_shells": {"Se 4p": {"electrons_per_atom": 3.8, "centre_eV": -2.69, "lower_mark_eV": null, "upper_mark_eV": 0.0}, "Br 4p": {"electrons_per_atom": 5.5, "centre_eV": -1.86, "lower_mark_eV": -4.0, "upper_mark_eV": -1.0}}, "shares_within_0.3_eV_of_the_valence_band_top_percent": {"Se 4p": 61, "Br 4p": 37, "the rest": 2}, "shares_within_0.3_eV_of_the_conduction_band_bottom_percent": {"Se 4p": 50, "Br 4p": 40, "the rest": 10}, "shares_of_the_highest_filled_state_percent": {"Se 4p": 60, "Br 4p": 39, "the rest": 1}, "shares_of_the_lowest_empty_state_percent": {"Se 4p": 50, "Br 4p": 38, "the rest": 12}}, "ground_state": {"method": "r²SCAN+rVV10", "program": "our DFT code", "energy_above_hull_meV_per_atom": 65, "magnetic_order": "none"}, "notes_on_the_results": {"notes": ["Part of Se 4p lies far down, among the s bands, which pull its lower mark down to −6.4 eV, so that isn't given as a value."]}, "run_times": {"this_property": ["Our DFT code, r²SCAN+rVV10 single point with density of states (7 atoms, 5×5×5 k-mesh, 10×10×10 k-mesh for the density of states): 25 s on 16 vCPUs (Intel Xeon)."]}}